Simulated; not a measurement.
{"material": "I-42d AgAlTe₂(110) on C2/m As₂Te₃(201)", "family": "junctions of semiconductors and insulators", "design": {"substrate": "As2Te3", "film": "AgAlTe2", "fit": 1}, "method": "One abrupt interface between two stoichiometric slabs in vacuum, at 0 K, with the film strained to the substrate. Indices are on the axes of each space group's standard setting. Each crystal was relaxed beforehand in r²SCAN+rVV10 in VASP. The learned potential PET-MAD ranked its faces and endings, and with D3 chose the arrangement, and but for magnetic metals and some other magnets set the film's thinning and inner displacements and each slab's far face, which DFT holds as they are. r²SCAN+rVV10 in our DFT code (PAW, 480 eV, dipole correction) relaxed up to 6 Å on each side of the interface, and the same atoms of each slab alone, for up to three pairs of endings. The values are those of the pair with the highest work of separation less the cost of its two cuts, which is the potential's less what the bare slabs gain in DFT. Band edges are those of the unstrained bulk crystals in HSE06, plus any spin–orbit shift from r²SCAN in VASP, lined up by the atoms' potentials in each slab's middle, and followed to the interface along any field there.", "check_against_measurements": {"summary": "The valence offsets were compared with published measurements on 103 pairs, whatever face was measured, and the conduction offsets on 40, many of them derived from measured gaps. They were 0.91 and 0.93 eV off (root mean square). Half of the valence offsets were within 0.38 eV, but 19 missed by over 1 eV, and the worst by 3.9 eV. Sorted afterwards, those with a face that is said to be made neutral by a partly filled plane, or with a warning of a field, did no better than predicting no change, and those with a gap of over 6 eV were about 1.2 eV off. The work and the dipole are unchecked. About a fifth of the library was added after this comparison: most of its magnets, ordered alloys and semimetals, every crystal of over 24 atoms, and those with Pr, Nd or a noble gas.", "properties": {"valence offset": {"bar": "missed, with a mean error in a change of 0.92 eV, against a bar of 0.35 and 1.76 for predicting no change", "least_change_taken_as_resolved": "0.95 eV"}, "conduction offset": {"bar": "missed, with a mean error in a change of 0.70 eV, against a bar of 0.35 and 1.42 for predicting no change", "least_change_taken_as_resolved": "0.95 eV"}}}, "known_limit": "Our DFT code often warns that a k-mesh, which is shifted off Γ, lacks the crystal's symmetry. For 107 bulk crystals with that warning, the HSE06 gaps were within 0.1 eV of VASP's. Its effect on the slabs is untested.", "warnings": ["Spin–orbit coupling may close or invert As₂Te₃'s gap, which these edges don't allow for, so they may be out by a few tenths of an eV.", "Nothing tests how far the two crystals would react in time, or whether this interface could be grown. Other faces, endings or oxygen contents can give very different values."], "substrate": {"formula": "As2Te3", "space_group": "C2/m", "lattice_lengths_A": [14.653, 4.022, 10.022], "face": "(201)", "cells_in_the_ending": 1, "outer_planes_before_relaxing": "Te, Te at 0.6 Å, AsTe at 1.3 Å, As at 1.9 Å", "on_the_relaxed_bare_face": "each element's outermost atom lies at a depth of 0.0 Å for Te and 1.4 Å for As", "hse06_gap_eV": 0.67, "r2scan_rvv10_gap_without_spin_orbit_coupling_eV": 0.57, "spin_orbit_coupling_included": true, "bare_ionisation_energy_eV": 4.98, "bare_electron_affinity_eV": 4.31}, "film": {"formula": "AgAlTe2", "space_group": "I-42d", "lattice_lengths_A": [6.338, 6.338, 12.03], "face": "(110)", "cells_in_the_ending": 1, "outer_planes_before_relaxing": "AgAlTe₂, AgAlTe₂ at 2.3 Å", "on_the_relaxed_bare_face": "each element's outermost atom lies at a depth of 0.0 Å for Te, 1.3 Å for Al and 1.4 Å for Ag", "note": "The lattice lengths are the unstrained crystal's, and the bare levels the strained film's.", "hse06_gap_eV": 1.96, "r2scan_rvv10_gap_without_spin_orbit_coupling_eV": 1.71, "spin_orbit_coupling_included": true, "bare_ionisation_energy_eV": 5.45, "bare_electron_affinity_eV": 3.49}, "fit": "3 cells of AgAlTe₂(110) on 3 of As₂Te₃(201), with [001] along [010], in 155.4 Å² and 228 atoms; the film is strained by +0.3% and −4.2% in the plane and +1.5% along its normal", "values": {"valence_offset_eV": 0.05, "conduction_offset_eV": 1.34, "work_of_separation_J_per_m2": 0.23, "shortest_distance_across_A": 2.72, "interface_dipole_eV": 0.52, "alignment": "between types I and II, as the two valence edges are nearly level"}, "standard_errors": {}, "definitions": {"valence_offset_eV": "The film's valence edge less the substrate's.", "conduction_offset_eV": "The film's conduction edge less the substrate's.", "work_of_separation_J_per_m2": "The energy to part the interface into two relaxed slabs, with the film still strained.", "shortest_distance_across_A": "The shortest distance between an atom of the substrate and one of the film.", "interface_dipole_eV": "How far joining raises the film's levels against the substrate's, from where a common vacuum level puts them."}, "search": ["the learned potential PET-MAD, with D3's dispersion, relaxed 32 placings, and has a work of separation of 0.25 J/m² for this one", "As₂Te₃ ends, before relaxing and in one cell of its face, in Te, Te at 0.6 Å, AsTe at 1.3 Å, As at 1.9 Å", "AgAlTe₂ ends, before relaxing and in one cell of its face, in AgAlTe₂, AgAlTe₂ at 2.3 Å"], "other_endings": [], "bonding": "shortest distance across 2.72 Å (Al–Te, the film's atom first); contacts within 1.17 times their covalent radii and 0.7 Å of both atoms' shortest: Al–Te 1.3 per nm² at 2.72–2.84 Å", "structure": {"cell_A": [[-12.065, 0.0, 0.0], [-6.032, -12.884, 0.0], [0.0, 0.0, 56.0]], "symbols": "Te Te As Te As As Te As Te Te Te Te As Te As As Te As Te Te Te Te As Te As As Te As Te Te Te Te As Te As As Te As Te Te Te Te As Te As As Te As Te Te Te Te As Te As As Te As Te Te Te Te As Te As As Te As Te Te Te Te As Te As As Te As Te Te Te Te As Te As As Te As Te Te Te Te As Te As As Te As Te Te Te Te As Te As As Te As Te Te Te Te As Te As As Te As Te Te Te Ag Al Te Te Ag Al Te Te Ag Al Te Te Ag Al Te Te Ag Al Te Te Ag Al Te Te Ag Al Te Te Ag Al Te Te Ag Al Te Te Ag Al Te Te Ag Al Te Te Ag Al Te Te Ag Al Te Te Ag Al Te Te Ag Al Te Te Ag Al Te Te Ag Al Te Te Ag Al Te Te Ag Al Te Te Ag Al Te Te Ag Al Te Te Ag Al Te Te Ag Al Te Te Ag Al Te Te Ag Al Te Te Ag Al Te Te Ag Al Te", "substrate_atoms": 120, "positions_from_the_learned_potential_A": [[-14.07, -12.17, 6.69], [-12.06, -8.79, 7.25], [-12.05, -1.55, 8.0], [-14.08, -5.15, 7.95], [-12.07, -11.18, 8.54], [-14.08, -8.05, 9.13], [-2.0, -1.14, 9.74], [-12.06, -4.76, 9.73], [-14.07, -10.43, 10.43], [-12.06, -7.06, 11.02], [-2.01, -3.83, 12.34], [-12.06, -0.46, 12.98], [-14.08, -6.16, 13.58], [-12.06, -9.83, 13.73], [-12.06, -2.9, 14.26], [-12.06, -12.61, 14.83], [-12.06, -5.69, 15.37], [-14.08, -9.36, 15.52], [-2.01, -2.17, 16.11], [-14.08, -11.69, 16.75], [-12.06, -8.46, 18.02], [-14.08, -5.09, 18.66], [-12.06, -10.79, 19.26], [-12.06, -1.57, 19.41], [-14.08, -7.53, 19.94], [-12.06, -4.36, 20.51], [-14.08, -10.32, 21.05], [-2.01, -1.1, 21.2], [-12.06, -6.8, 21.79], [-2.01, -3.43, 22.44], [-12.06, -0.19, 23.78], [-12.09, -9.68, 24.39], [-12.06, -2.53, 24.99], [-14.05, -6.04, 25.14], [-12.02, -12.08, 25.69], [-14.13, -8.92, 26.28], [-2.0, -2.14, 26.83], [-12.04, -5.65, 26.91], [-14.01, -11.34, 27.48], [-11.95, -7.94, 28.21], [-10.05, -12.17, 6.69], [-8.04, -8.79, 7.25], [-8.03, -1.55, 8.0], [-10.06, -5.15, 7.95], [-8.04, -11.18, 8.54], [-10.06, -8.05, 9.13], [-10.04, -1.14, 9.74], [-8.04, -4.76, 9.73], [-10.05, -10.43, 10.43], [-8.04, -7.06, 11.02], [-10.05, -3.83, 12.34], [-8.04, -0.46, 12.98], [-10.05, -6.16, 13.58], [-8.04, -9.83, 13.73], [-8.04, -2.9, 14.26], [-8.04, -12.61, 14.83], [-8.04, -5.69, 15.37], [-10.05, -9.36, 15.52], [-10.05, -2.17, 16.11], [-10.05, -11.69, 16.75], [-8.04, -8.46, 18.02], [-10.05, -5.09, 18.66], [-8.04, -10.79, 19.26], [-8.04, -1.57, 19.41], [-10.05, -7.53, 19.94], [-8.04, -4.36, 20.51], [-10.05, -10.32, 21.05], [-10.05, -1.1, 21.2], [-8.04, -6.8, 21.79], [-10.05, -3.43, 22.44], [-8.08, -0.23, 23.81], [-8.06, -9.77, 24.4], [-8.01, -2.56, 25.11], [-10.18, -6.15, 25.01], [-8.07, -12.21, 25.76], [-9.92, -8.98, 26.14], [-10.09, -2.21, 26.82], [-7.99, -5.52, 26.45], [-10.1, -11.4, 27.53], [-8.03, -7.66, 28.02], [-6.03, -12.17, 6.69], [-16.08, -8.79, 7.25], [-4.01, -1.55, 8.0], [-6.04, -5.15, 7.95], [-16.09, -11.18, 8.54], [-6.04, -8.05, 9.13], [-6.02, -1.14, 9.74], [-4.02, -4.76, 9.73], [-6.03, -10.43, 10.43], [-4.02, -7.06, 11.02], [-6.03, -3.83, 12.34], [-4.02, -0.46, 12.98], [-6.03, -6.16, 13.58], [-16.09, -9.83, 13.73], [-4.02, -2.9, 14.26], [-16.09, -12.61, 14.83], [-4.02, -5.69, 15.37], [-6.03, -9.36, 15.52], [-6.03, -2.17, 16.11], [-6.03, -11.69, 16.75], [-4.02, -8.46, 18.02], [-6.03, -5.09, 18.66], [-16.09, -10.79, 19.26], [-4.02, -1.57, 19.41], [-6.03, -7.53, 19.94], [-4.02, -4.36, 20.51], [-6.03, -10.32, 21.05], [-6.03, -1.1, 21.2], [-4.02, -6.8, 21.79], [-6.03, -3.43, 22.44], [-3.95, -0.21, 23.82], [-16.06, -9.73, 24.44], [-4.03, -2.54, 25.06], [-5.95, -6.26, 24.9], [-15.94, -12.18, 25.6], [-6.04, -8.92, 26.45], [-6.0, -2.11, 26.87], [-4.09, -5.62, 26.76], [-6.02, -11.42, 27.81], [-4.13, -7.86, 28.13], [-14.39, -9.38, 49.31], [-13.31, -11.44, 47.95], [-13.43, -7.48, 48.0], [-2.52, -5.25, 48.63], [-11.32, -7.2, 46.5], [-15.35, -9.36, 46.72], [-9.88, -9.38, 46.4], [-5.21, -7.31, 46.22], [-14.4, -5.07, 44.25], [-12.79, -7.3, 44.16], [-12.82, -11.6, 44.15], [-14.38, -9.54, 44.05], [-5.34, -7.39, 41.98], [-9.78, -9.45, 41.87], [-15.83, -9.46, 41.88], [-11.38, -7.22, 41.79], [-14.4, -9.36, 39.7], [-12.79, -11.59, 39.61], [-12.82, -7.31, 39.6], [-14.38, -5.24, 39.5], [-11.37, -7.39, 37.43], [-15.81, -9.45, 37.32], [-9.8, -9.46, 37.33], [-5.35, -7.22, 37.24], [-14.43, -5.05, 35.1], [-12.87, -7.33, 35.11], [-12.84, -11.62, 35.08], [-14.45, -9.58, 34.96], [-5.27, -7.3, 32.91], [-9.67, -9.2, 32.95], [-15.97, -9.52, 32.81], [-11.56, -7.21, 32.66], [-14.49, -9.49, 30.7], [-13.23, -11.9, 31.24], [-13.12, -7.26, 30.53], [-14.49, -5.2, 29.91], [-8.36, -5.08, 49.31], [-7.27, -7.15, 47.95], [-7.4, -3.18, 48.0], [-8.55, -0.96, 48.63], [-5.29, -2.9, 46.5], [-9.31, -5.06, 46.72], [-3.85, -5.08, 46.4], [-11.24, -3.01, 46.22], [-8.36, -0.77, 44.25], [-6.76, -3.0, 44.16], [-6.78, -7.31, 44.15], [-8.35, -5.24, 44.05], [-11.37, -3.1, 41.98], [-3.74, -5.15, 41.87], [-9.8, -5.16, 41.88], [-5.35, -2.93, 41.79], [-8.36, -5.07, 39.7], [-6.76, -7.3, 39.61], [-6.78, -3.01, 39.6], [-8.35, -0.95, 39.5], [-5.34, -3.1, 37.43], [-9.78, -5.15, 37.32], [-3.77, -5.16, 37.33], [-11.38, -2.93, 37.24], [-8.38, -0.8, 35.1], [-6.77, -3.06, 35.07], [-6.77, -7.28, 35.06], [-8.41, -5.27, 34.94], [-11.27, -2.95, 33.02], [-3.45, -5.16, 32.48], [-9.96, -5.19, 32.81], [-5.29, -3.0, 32.73], [-8.59, -5.04, 30.61], [-7.44, -7.52, 31.29], [-7.43, -2.85, 31.3], [-8.37, -1.02, 29.89], [-2.33, -0.79, 49.31], [-13.31, -2.86, 47.95], [-7.4, -11.77, 48.0], [-8.55, -9.54, 48.63], [-17.36, -11.49, 46.5], [-3.28, -0.77, 46.72], [-9.88, -0.79, 46.4], [-11.24, -11.6, 46.22], [-8.36, -9.36, 44.25], [-6.76, -11.59, 44.16], [-12.82, -3.01, 44.15], [-2.32, -0.95, 44.05], [-11.37, -11.69, 41.98], [-9.78, -0.86, 41.87], [-3.77, -0.87, 41.88], [-17.41, -11.51, 41.79], [-2.33, -0.77, 39.7], [-12.79, -3.0, 39.61], [-6.78, -11.6, 39.6], [-8.35, -9.54, 39.5], [-17.4, -11.69, 37.43], [-3.74, -0.86, 37.32], [-9.8, -0.87, 37.33], [-11.38, -11.51, 37.24], [-8.23, -9.42, 35.23], [-6.61, -11.67, 34.92], [-12.85, -2.98, 35.09], [-2.34, -0.91, 34.94], [-11.25, -11.57, 33.02], [-9.38, -0.89, 32.45], [-3.77, -0.84, 32.73], [-17.39, -11.68, 32.46], [-2.5, -0.87, 30.45], [-13.28, -3.21, 31.24], [-7.04, -11.57, 30.39], [-8.78, -9.71, 30.42]], "relaxed_positions_A": [[-14.07, -12.17, 6.69], [-12.06, -8.79, 7.25], [-12.05, -1.55, 8.0], [-14.08, -5.15, 7.95], [-12.07, -11.18, 8.54], [-14.08, -8.05, 9.13], [-2.0, -1.14, 9.74], [-12.06, -4.76, 9.73], [-14.07, -10.43, 10.43], [-12.06, -7.06, 11.02], [-2.01, -3.83, 12.34], [-12.06, -0.46, 12.98], [-14.08, -6.16, 13.58], [-12.06, -9.83, 13.73], [-12.06, -2.9, 14.26], [-12.06, -12.61, 14.83], [-12.06, -5.69, 15.37], [-14.08, -9.36, 15.52], [-2.01, -2.17, 16.11], [-14.08, -11.69, 16.75], [-12.06, -8.46, 18.02], [-14.08, -5.09, 18.66], [-12.06, -10.79, 19.26], [-12.06, -1.57, 19.41], [-14.08, -7.53, 19.94], [-12.06, -4.36, 20.51], [-14.08, -10.32, 21.05], [-2.01, -1.1, 21.2], [-12.06, -6.8, 21.79], [-2.01, -3.43, 22.44], [-12.07, -0.17, 23.7], [-12.08, -9.68, 24.37], [-12.06, -2.52, 24.92], [-14.04, -6.14, 25.11], [-12.03, -12.1, 25.68], [-14.13, -8.96, 26.24], [-1.99, -2.1, 26.75], [-12.04, -5.7, 26.89], [-14.05, -11.38, 27.45], [-11.93, -7.97, 28.22], [-10.05, -12.17, 6.69], [-8.04, -8.79, 7.25], [-8.03, -1.55, 8.0], [-10.06, -5.15, 7.95], [-8.04, -11.18, 8.54], [-10.06, -8.05, 9.13], [-10.04, -1.14, 9.74], [-8.04, -4.76, 9.73], [-10.05, -10.43, 10.43], [-8.04, -7.06, 11.02], [-10.05, -3.83, 12.34], [-8.04, -0.46, 12.98], [-10.05, -6.16, 13.58], [-8.04, -9.83, 13.73], [-8.04, -2.9, 14.26], [-8.04, -12.61, 14.83], [-8.04, -5.69, 15.37], [-10.05, -9.36, 15.52], [-10.05, -2.17, 16.11], [-10.05, -11.69, 16.75], [-8.04, -8.46, 18.02], [-10.05, -5.09, 18.66], [-8.04, -10.79, 19.26], [-8.04, -1.57, 19.41], [-10.05, -7.53, 19.94], [-8.04, -4.36, 20.51], [-10.05, -10.32, 21.05], [-10.05, -1.1, 21.2], [-8.04, -6.8, 21.79], [-10.05, -3.43, 22.44], [-8.09, -0.22, 23.78], [-8.05, -9.76, 24.36], [-8.02, -2.57, 25.06], [-10.2, -6.23, 24.96], [-8.08, -12.19, 25.71], [-9.94, -9.0, 26.13], [-10.08, -2.12, 26.76], [-8.0, -5.55, 26.4], [-10.08, -11.41, 27.49], [-8.04, -7.67, 27.98], [-6.03, -12.17, 6.69], [-16.08, -8.79, 7.25], [-4.01, -1.55, 8.0], [-6.04, -5.15, 7.95], [-16.09, -11.18, 8.54], [-6.04, -8.05, 9.13], [-6.02, -1.14, 9.74], [-4.02, -4.76, 9.73], [-6.03, -10.43, 10.43], [-4.02, -7.06, 11.02], [-6.03, -3.83, 12.34], [-4.02, -0.46, 12.98], [-6.03, -6.16, 13.58], [-16.09, -9.83, 13.73], [-4.02, -2.9, 14.26], [-16.09, -12.61, 14.83], [-4.02, -5.69, 15.37], [-6.03, -9.36, 15.52], [-6.03, -2.17, 16.11], [-6.03, -11.69, 16.75], [-4.02, -8.46, 18.02], [-6.03, -5.09, 18.66], [-16.09, -10.79, 19.26], [-4.02, -1.57, 19.41], [-6.03, -7.53, 19.94], [-4.02, -4.36, 20.51], [-6.03, -10.32, 21.05], [-6.03, -1.1, 21.2], [-4.02, -6.8, 21.79], [-6.03, -3.43, 22.44], [-3.97, -0.21, 23.78], [-16.05, -9.7, 24.42], [-4.03, -2.54, 25.02], [-5.97, -6.4, 24.85], [-15.97, -12.19, 25.59], [-6.04, -8.92, 26.42], [-6.01, -2.06, 26.82], [-4.11, -5.67, 26.69], [-6.05, -11.42, 27.78], [-4.11, -7.89, 28.1], [-14.39, -9.38, 49.34], [-13.31, -11.44, 47.98], [-13.43, -7.47, 48.03], [-2.52, -5.25, 48.66], [-11.32, -7.2, 46.53], [-15.35, -9.35, 46.75], [-9.88, -9.38, 46.43], [-5.21, -7.3, 46.25], [-14.4, -5.07, 44.28], [-12.79, -7.3, 44.19], [-12.82, -11.6, 44.18], [-14.38, -9.54, 44.08], [-5.34, -7.39, 42.01], [-9.78, -9.45, 41.9], [-15.83, -9.45, 41.91], [-11.38, -7.22, 41.82], [-14.4, -9.36, 39.73], [-12.79, -11.59, 39.64], [-12.82, -7.3, 39.63], [-14.38, -5.24, 39.53], [-11.37, -7.39, 37.46], [-15.81, -9.45, 37.35], [-9.8, -9.45, 37.36], [-5.35, -7.22, 37.27], [-14.43, -5.05, 35.12], [-12.87, -7.32, 35.14], [-12.83, -11.62, 35.11], [-14.44, -9.58, 34.99], [-5.21, -7.29, 32.95], [-9.66, -9.22, 32.96], [-15.94, -9.53, 32.83], [-11.56, -7.23, 32.68], [-14.48, -9.49, 30.7], [-13.25, -11.9, 31.28], [-13.12, -7.25, 30.55], [-14.44, -5.17, 29.87], [-8.36, -5.08, 49.34], [-7.27, -7.15, 47.98], [-7.4, -3.18, 48.03], [-8.55, -0.95, 48.66], [-5.29, -2.9, 46.53], [-9.31, -5.06, 46.75], [-3.85, -5.08, 46.43], [-11.24, -3.01, 46.25], [-8.36, -0.77, 44.28], [-6.76, -3.0, 44.19], [-6.78, -7.3, 44.18], [-8.35, -5.24, 44.08], [-11.37, -3.09, 42.01], [-3.74, -5.15, 41.9], [-9.8, -5.16, 41.91], [-5.35, -2.92, 41.82], [-8.36, -5.07, 39.73], [-6.76, -7.3, 39.64], [-6.78, -3.01, 39.63], [-8.35, -0.95, 39.53], [-5.34, -3.09, 37.46], [-9.78, -5.15, 37.35], [-3.77, -5.16, 37.36], [-11.38, -2.92, 37.27], [-8.37, -0.81, 35.14], [-6.75, -3.06, 35.08], [-6.76, -7.26, 35.08], [-8.41, -5.26, 34.96], [-11.28, -2.96, 33.0], [-3.36, -5.14, 32.45], [-9.95, -5.2, 32.82], [-5.24, -3.02, 32.75], [-8.55, -5.08, 30.63], [-7.44, -7.53, 31.44], [-7.39, -2.88, 31.32], [-8.35, -1.04, 29.93], [-2.33, -0.79, 49.34], [-13.31, -2.85, 47.98], [-7.4, -11.77, 48.03], [-8.55, -9.54, 48.66], [-17.36, -11.49, 46.53], [-3.28, -0.77, 46.75], [-9.88, -0.79, 46.43], [-11.24, -11.6, 46.25], [-8.36, -9.36, 44.28], [-6.76, -11.59, 44.19], [-12.82, -3.01, 44.18], [-2.32, -0.95, 44.08], [-11.37, -11.68, 42.01], [-9.78, -0.86, 41.9], [-3.77, -0.86, 41.91], [-17.41, -11.51, 41.82], [-2.33, -0.77, 39.73], [-12.79, -3.0, 39.64], [-6.78, -11.6, 39.63], [-8.35, -9.54, 39.53], [-17.4, -11.68, 37.46], [-3.74, -0.86, 37.35], [-9.8, -0.86, 37.36], [-11.38, -11.51, 37.27], [-8.23, -9.41, 35.25], [-6.61, -11.66, 34.94], [-12.84, -2.97, 35.11], [-2.33, -0.91, 34.97], [-11.26, -11.57, 33.03], [-9.37, -0.89, 32.49], [-3.76, -0.84, 32.76], [-17.38, -11.69, 32.49], [-2.5, -0.84, 30.45], [-13.3, -3.17, 31.24], [-7.03, -11.55, 30.45], [-8.75, -9.68, 30.43]], "largest_force_eV_per_A": 0.016}, "run_times": ["structure search with the learned potential PET-MAD and D3 (228 atoms): 307 s on 16 vCPUs (Intel Xeon).", "r²SCAN+rVV10 potentials and edges of a bulk crystal in our DFT code, 2 runs (8 to 10 atoms): 5 to 6 s each on 16 vCPUs (AMD EPYC).", "HSE06 band edges of a bulk crystal in our DFT code, 2 runs (8 to 10 atoms): 17 to 19 s each on 16 vCPUs (AMD EPYC).", "r²SCAN+rVV10 relaxation of a slab in our DFT code, 3 runs (108 to 228 atoms): 298 to 1,208 s each on 16 vCPUs (AMD EPYC, Intel Xeon).", "r²SCAN+rVV10 single point of a slab in our DFT code, 3 runs (108 to 228 atoms): 81 to 329 s each on 16 vCPUs (AMD EPYC)."]}